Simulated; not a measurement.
{"formula": "RhSi4", "space_group": "P3_121", "property": "plasma frequency and Fermi velocity", "method": {"name": "r²SCAN", "program": "The DFT code and BoltzTraP2 26.3.1", "known_error": "In our tests on 28 metals, its plasma frequencies missed the measured ones by 13% in the median and were mostly too high, most of all in the magnets Fe and FeSn, at 1.7 and 2.6 times the measured."}, "notes": ["BoltzTraP2 interpolated the bands from 101 irreducible k-points. The sums over the Fermi surface are at 300 K, without spin–orbit coupling. The plasma frequency is Drude's, unscreened. All electrons are taken to have one mean free path λ, which isn't calculated. Correlations that make electrons heavier are left out."], "values": {"plasma_frequency_eV": 2.25, "rms_fermi_velocity_1e5_m_per_s": 2.98, "resistivity_times_mean_free_path_1e-16_ohm_m2": 32.5, "lowest_plasma_frequency_eV": 2.22, "highest_plasma_frequency_eV": 2.3, "resistivity_times_mean_free_path_along_best_axis_1e-16_ohm_m2": 32.4, "resistivity_times_mean_free_path_along_worst_axis_1e-16_ohm_m2": 32.5}, "structure": {"cell": {"a": 5.931, "c": 7.496}, "sites": [["Rh", "3a", 0.3157, 0, "1/3"], ["Si", "3b", 0.0612, 0, "5/6"], ["Si", "3b", 0.6022, 0, "5/6"], ["Si", "6c", 0.2175, 0.4672, 0.9569]], "relaxed_in": "r²SCAN", "starting_structure": "a guess, made by putting other elements into another crystal's structure, and relaxing or resizing it with learned potentials"}, "ground_state": {"method": "r²SCAN", "program": "dft", "energy_above_hull_meV_per_atom": 119, "magnetic_order": "none"}, "notes_on_the_results": {"notes": ["The plasma frequency is 2.22 eV in the ab plane and 2.30 along c, with a root mean square of 2.25. On their own k-mesh, these sums have 0.33 states per eV and atom at the Fermi level.", "The resistivity times λ is 32.4 × 10⁻¹⁶ Ω m² in the ab plane and 32.5 along c, with a harmonic mean of 32.5."]}, "run_times": {"this_property": ["r²SCAN single point with band energies, 3 runs (15 atoms, 243 k-points): from 9 s (bands at 55 k-points) to 49 s (bands at 320 k-points) on 16 vCPUs, summing to 70 s.", "BoltzTraP2, band interpolation and Boltzmann transport, 2 runs (15 atoms, 4 bands): 3 s (55 irreducible k-points) and 3 s (101 irreducible k-points) on 4 vCPUs (AMD EPYC).", "Together these used 19 vCPU-minutes."]}}